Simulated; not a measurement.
{"series": "Slip in zinc-blende BeSe", "what_changes": "the fault or slip", "about": "These values are gathered from the members' own records, and the series may have further members that aren't given here. A pair of members is compared in the methods that have both. The methods disagree on it if two put it in opposite orders, each by more than any stated margin, and it's otherwise too close to tell if one is within that margin. Signs are counted likewise. A percentage is null where the mean size is within the margin. Agreement between methods doesn't show that they're right.", "quantities": [{"quantity": "the highest energy on the straight path, in mJ/m²", "methods_and_checks": ["r²SCAN relaxed a member in the DFT code, with plane waves and PAW, and any other functional is a single point on that structure, scaled to its own volume but for HSE06 and TASK. The energy of slip hasn't been checked against measurements."], "members": [{"member": "slip by 1/2[1 -1 0] on (1 1 0)", "note": "The free path has a cusp or a jump between two of its points, so its true top may lie between them. On the free path the crystal came apart at 0.43, 0.50 and 0.57 of the vector, so the energy there is that of two constrained faces, and no barrier to slip.", "r2SCAN": 1558.0, "HSE06": 1601.0, "PBEsol": 1654.0, "LDA": 1767.0}, {"member": "slip by 1/2[1 -1 0] on (1 1 1), in the glide set", "r2SCAN": 3325.0, "HSE06": 3399.0, "PBEsol": 3399.0, "LDA": 3554.0}, {"member": "slip by 1/2[1 -1 0] on (1 1 1), in the shuffle set", "r2SCAN": 1443.0, "HSE06": 1470.0, "PBEsol": 1351.0, "LDA": 1409.0}, {"member": "slip by 1/2[1 1 0] on (0 0 1)", "r2SCAN": 2859.0, "HSE06": 2886.0, "PBEsol": 2623.0, "LDA": 2735.0}, {"member": "slip by 1/6[1 1 -2] on (1 1 1), in the glide set", "r2SCAN": 983.0, "HSE06": 1018.0, "PBEsol": 1059.0, "LDA": 1115.0}, {"member": "slip by 1/6[1 1 -2] on (1 1 1), in the glide set, beside an intrinsic fault, as in twinning", "r2SCAN": 1001.0, "HSE06": 1036.0, "PBEsol": 1070.0, "LDA": 1127.0}], "agreement": {"margin": 5.0, "all methods": {"on_each_member's_sign": {"agree": 6, "disagree": 0}, "on_each_pair's_order": {"agree": 15, "disagree": 0}}, "HSE06 against r2SCAN": {"on_each_member's_sign": {"agree": 6, "disagree": 0}, "on_each_pair's_order": {"agree": 15, "disagree": 0}, "mean_difference": 40.2, "mean_absolute_difference_as_percent_of_the_mean_size": 2.2, "mean_absolute_difference_in_changes_between_members_as_percent_of_their_mean_size": 1.6}, "PBEsol against r2SCAN": {"on_each_member's_sign": {"agree": 6, "disagree": 0}, "on_each_pair's_order": {"agree": 15, "disagree": 0}, "mean_difference": -2.17, "mean_absolute_difference_as_percent_of_the_mean_size": 5.8, "mean_absolute_difference_in_changes_between_members_as_percent_of_their_mean_size": 12.5}, "LDA against r2SCAN": {"on_each_member's_sign": {"agree": 6, "disagree": 0}, "on_each_pair's_order": {"agree": 15, "disagree": 0}, "mean_difference": 89.7, "mean_absolute_difference_as_percent_of_the_mean_size": 7.6, "mean_absolute_difference_in_changes_between_members_as_percent_of_their_mean_size": 14.4}}}, {"quantity": "the highest energy on the path that relaxes sideways, in mJ/m²", "methods_and_checks": ["r²SCAN relaxed a member in the DFT code, with plane waves and PAW, and any other functional is a single point on that structure, scaled to its own volume but for HSE06 and TASK. The energy of slip hasn't been checked against measurements."], "members": [{"member": "slip by 1/2[1 -1 0] on (1 1 0)", "note": "The free path has a cusp or a jump between two of its points, so its true top may lie between them. On the free path the crystal came apart at 0.43, 0.50 and 0.57 of the vector, so the energy there is that of two constrained faces, and no barrier to slip.", "r2SCAN": 1087.0, "HSE06": 1078.0, "PBEsol": 1232.0, "LDA": 1395.0}, {"member": "slip by 1/2[1 -1 0] on (1 1 1), in the glide set", "r2SCAN": 982.0, "HSE06": 1018.0, "PBEsol": 1058.0, "LDA": 1115.0}, {"member": "slip by 1/2[1 -1 0] on (1 1 1), in the shuffle set", "r2SCAN": 1311.0, "HSE06": 1342.0, "PBEsol": 1213.0, "LDA": 1264.0}, {"member": "slip by 1/2[1 1 0] on (0 0 1)", "r2SCAN": 2700.0, "HSE06": 2760.0, "PBEsol": 2543.0, "LDA": 2660.0}], "agreement": {"margin": 5.0, "all methods": {"on_each_member's_sign": {"agree": 4, "disagree": 0}, "on_each_pair's_order": {"agree": 5, "disagree": 1}}, "HSE06 against r2SCAN": {"on_each_member's_sign": {"agree": 4, "disagree": 0}, "on_each_pair's_order": {"agree": 6, "disagree": 0}, "mean_difference": 29.5, "mean_absolute_difference_as_percent_of_the_mean_size": 2.2, "mean_absolute_difference_in_changes_between_members_as_percent_of_their_mean_size": 3.9}, "PBEsol against r2SCAN": {"on_each_member's_sign": {"agree": 4, "disagree": 0}, "on_each_pair's_order": {"agree": 5, "disagree": 1}, "mean_difference": -8.5, "mean_absolute_difference_as_percent_of_the_mean_size": 7.8, "mean_absolute_difference_in_changes_between_members_as_percent_of_their_mean_size": 20.1}, "LDA against r2SCAN": {"on_each_member's_sign": {"agree": 4, "disagree": 0}, "on_each_pair's_order": {"agree": 5, "disagree": 1}, "mean_difference": 88.5, "mean_absolute_difference_as_percent_of_the_mean_size": 8.7, "mean_absolute_difference_in_changes_between_members_as_percent_of_their_mean_size": 23.0}}}]}